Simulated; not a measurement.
{"material": "Pm-3m BaMoO₃(100) on C2/c Ba₂ZnO₃(001)", "family": "metals on semiconductors and insulators", "design": {"substrate": "Ba2ZnO3", "film": "BaMoO3", "fit": 1}, "method": "One abrupt interface between two stoichiometric slabs in vacuum, at 0 K, with the film strained to the substrate. Indices are on the axes of each space group's standard setting. Each crystal was relaxed beforehand in r²SCAN+rVV10 in VASP. The learned potential PET-MAD ranked its faces and endings, and with D3 chose the arrangement, and but for magnetic metals and some other magnets set the film's thinning and inner displacements and each slab's far face, which DFT holds as they are. r²SCAN+rVV10 in our DFT code (PAW, 480 eV, dipole correction) relaxed up to 6 Å on each side of the interface, and the same atoms of each slab alone, for up to three pairs of endings. The values are those of the pair with the highest work of separation less the cost of its two cuts, which is the potential's less what the bare slabs gain in DFT. Band edges are those of the unstrained bulk crystals in HSE06, plus any spin–orbit shift from r²SCAN in VASP, lined up by the atoms' potentials in each slab's middle, and followed to the interface along any field there.", "check_against_measurements": {"summary": "The barriers were compared with published measurements on 249 pairs, whatever face was measured and with a pair's two barriers related by its measured gap, and were 0.45 eV off for electrons and 0.53 for holes (root mean square), with the largest misses on wide gaps. Their differences between two substrates under one metal beat predicting none, though for electrons only narrowly without the gaps of over 5 eV, but those between two metals on one substrate didn't: they were 0.44 eV off against 0.38, though 70% of those measured at 0.2 eV or more had the right sign. The works were compared with those of 62 pairs, mostly from liquid drops on ceramics or glass and then raised by 28% (the median by which the solid metals' calculated surface energies exceed their liquids' measured surface tensions), and were 0.76 J/m² too high on average, most of all on nitrides, SiC and diamond, and their differences were worse than predicting none (1.04 against 0.54 J/m²). The dipole is unchecked. Where two metals' barriers were calculated to differ by 0.65 eV or more, the measured difference was typically a third of that, so a ranking of metals is the calculation's, and may not hold in real contacts. The 25 electron barriers that were calculated at 0.6 eV or less, with 1.5 eV or more for holes, were 0.5 eV too low on average. About a fifth of the library was added after this comparison: most of its magnets, ordered alloys and semimetals, every crystal of over 24 atoms, and those with Pr, Nd or a noble gas. Eleven electron barriers with those metals, seven of them Cr's, were then 0.77 eV off, or 0.43 without Cr on BN, which was 2.2 eV too low. Three more were stopped unfinished.", "properties": {"electron barrier": {"bar": "missed, with an error in a change of substrate of 0.63 eV, against a bar of 0.40 and 1.31 for predicting no change", "least_change_taken_as_resolved": "0.65 eV"}, "hole barrier": {"bar": "missed, with an error in a change of substrate of 0.80 eV, against a bar of 0.40 and 1.71 for predicting no change", "least_change_taken_as_resolved": "0.8 eV"}}, "failed": {"a barrier's change between two metals on one substrate": "an error of 0.44 eV, against a bar of 0.40 and 0.38 for predicting no change", "work of separation": "an error in a change of 1.04 J/m², against a bar of 0.45 and 0.54 for predicting no change"}}, "known_limit": "Against measurements of liquid metals on crystals with a gap, this method's works of separation did worse than predicting no change. They are those of ideal, clean faces, and can be many times the measured ones, above all on diamond, SiC and nitrides. Our DFT code often warns that a k-mesh, which is shifted off Γ, lacks the crystal's symmetry. For 107 bulk crystals with that warning, the HSE06 gaps were within 0.1 eV of VASP's. Its effect on the slabs is untested.", "warnings": ["Nothing tests how far the two crystals would react in time, or whether this interface could be grown. Other faces, endings or oxygen contents can give very different values."], "caution": "Some of these results are doubtful; see the notes after them.", "substrate": {"formula": "Ba2ZnO3", "space_group": "C2/c", "lattice_lengths_A": [5.803, 11.328, 12.557], "face": "(001)", "cells_in_the_ending": 1, "outer_planes_before_relaxing": "O, Ba at 0.5 Å, BaO at 1.4 Å, Zn at 1.6 Å", "on_the_relaxed_bare_face": "each element's outermost atom lies at a depth of 0.0 Å for O, 0.3 Å for Ba and 1.3 Å for Zn", "hse06_gap_eV": 4.47, "r2scan_rvv10_gap_without_spin_orbit_coupling_eV": 3.44, "spin_orbit_coupling_included": true, "bare_ionisation_energy_eV": 5.2, "bare_electron_affinity_eV": 0.74}, "film": {"formula": "BaMoO3", "space_group": "Pm-3m", "lattice_lengths_A": [4.03, 4.03, 4.03], "face": "(100)", "cells_in_the_ending": 1, "outer_planes_before_relaxing": "MoO₂, BaO at 2.0 Å", "on_the_relaxed_bare_face": "each element's outermost atom lies at a depth of 0.0 Å for O, 0.1 Å for Mo and 1.9 Å for Ba", "note": "The lattice lengths are the unstrained crystal's, and the bare levels the strained film's.", "bare_work_function_eV": 3.33}, "fit": "4 cells of BaMoO₃(100) on 2 of Ba₂ZnO₃(001), with [011] along [100], in 65.7 Å² and 132 atoms; the film is strained by +1.8% and −0.6% in the plane and −0.2% along its normal", "values": {"electron_barrier_eV": 0.55, "hole_barrier_eV": 3.92, "work_of_separation_J_per_m2": 2.36, "shortest_distance_across_A": 1.93, "interface_dipole_eV": 2.04}, "standard_errors": {}, "definitions": {"electron_barrier_eV": "The substrate's conduction edge less the Fermi level.", "hole_barrier_eV": "The Fermi level less the substrate's valence edge.", "work_of_separation_J_per_m2": "The energy to part the interface into two relaxed slabs, with the film still strained.", "shortest_distance_across_A": "The shortest distance between an atom of the substrate and one of the film.", "interface_dipole_eV": "How far joining raises the film's levels against the substrate's, from where a common vacuum level puts them."}, "search": ["the learned potential PET-MAD, with D3's dispersion, relaxed 32 placings of 2 pairs of endings, and has a work of separation of 2.50 J/m² for this one", "Ba₂ZnO₃ ends, before relaxing and in one cell of its face, in O, Ba at 0.5 Å, BaO at 1.4 Å, Zn at 1.6 Å", "BaMoO₃ ends, before relaxing and in one cell of its face, in MoO₂, BaO at 2.0 Å"], "other_endings": [], "bonding": "shortest distance across 1.93 Å (Mo–O, the film's atom first); contacts within 1.17 times their covalent radii and 0.7 Å of both atoms' shortest: Mo–O 6.1 per nm² at 1.93–2.16 Å, O–Ba 24.3 per nm² at 2.72–2.96 Å", "structure": {"cell_A": [[5.803, 0.0, 0.0], [0.0, 11.328, 0.0], [0.0, 0.0, 43.2]], "symbols": "O Ba O Ba Zn O O Zn Ba O Ba O O Ba O Ba Zn O O Zn Ba O Ba O O Ba O Ba Zn O O Zn Ba O Ba O O Ba O Ba Zn O O Zn Ba O Ba O O Ba O Ba Zn O O Zn Ba O Ba O O Ba O Ba Zn O O Zn Ba O Ba O Ba O Mo O O Ba O Mo O O Ba O Mo O O Ba O Mo O O Ba O Mo O O Ba O Mo O O Ba O Mo O O Ba O Mo O O Ba O Mo O O Ba O Mo O O Ba O Mo O O Ba O Mo O O", "substrate_atoms": 72, "positions_from_the_learned_potential_A": [[0.7, 4.36, 6.86], [3.18, 4.28, 7.17], [2.92, 1.95, 8.02], [0.33, 2.32, 8.23], [3.25, 0.02, 8.19], [4.91, 11.28, 9.32], [4.86, 4.57, 9.35], [0.7, 11.31, 10.43], [3.59, 2.31, 10.62], [0.96, 1.92, 10.83], [0.69, 4.48, 11.54], [3.44, 4.55, 12.08], [3.75, 1.12, 12.94], [0.7, 1.18, 13.45], [0.4, 3.73, 14.17], [3.6, 3.34, 14.42], [0.69, 5.64, 14.55], [2.33, 5.63, 15.64], [2.33, 1.08, 15.64], [3.97, 5.64, 16.73], [1.06, 3.34, 16.86], [4.26, 3.73, 17.11], [3.96, 1.18, 17.83], [0.92, 1.12, 18.34], [1.23, 4.55, 19.21], [4.18, 4.57, 19.59], [4.01, 2.01, 20.72], [1.2, 2.34, 20.56], [3.94, 0.04, 20.81], [4.96, 10.19, 22.03], [5.76, 4.12, 21.95], [0.63, 11.12, 22.58], [3.59, 0.19, 24.19], [0.73, 0.46, 24.29], [0.77, 3.23, 24.27], [3.66, 2.98, 24.17], [3.61, 10.02, 6.86], [0.28, 9.94, 7.17], [0.01, 7.61, 8.02], [3.23, 7.99, 8.23], [0.35, 5.69, 8.19], [2.01, 5.61, 9.32], [1.96, 10.24, 9.35], [3.6, 5.65, 10.43], [0.68, 7.97, 10.62], [3.86, 7.58, 10.83], [3.59, 10.14, 11.54], [0.54, 10.21, 12.08], [0.85, 6.78, 12.94], [3.6, 6.84, 13.45], [3.3, 9.39, 14.17], [0.7, 9.0, 14.42], [3.59, 11.31, 14.55], [5.23, 11.3, 15.64], [5.23, 6.74, 15.64], [1.07, 11.31, 16.73], [3.96, 9.0, 16.86], [1.36, 9.39, 17.11], [1.06, 6.84, 17.83], [3.82, 6.78, 18.34], [4.13, 10.21, 19.21], [1.0, 9.97, 19.64], [0.7, 7.36, 20.63], [4.01, 7.95, 20.85], [1.16, 5.5, 21.08], [2.92, 5.04, 21.88], [2.16, 11.23, 21.6], [3.98, 3.36, 22.27], [3.59, 5.84, 24.29], [0.72, 6.0, 24.41], [0.68, 8.58, 24.32], [3.57, 8.59, 24.34], [0.73, 3.08, 36.25], [3.62, 3.07, 36.34], [3.62, 3.08, 34.34], [2.17, 1.66, 34.36], [2.17, 4.49, 34.36], [0.72, 3.07, 32.31], [3.63, 3.08, 32.32], [3.62, 3.08, 30.31], [2.17, 1.66, 30.31], [2.17, 4.49, 30.32], [0.73, 3.08, 28.32], [3.63, 3.08, 28.3], [3.64, 3.03, 26.3], [2.18, 1.65, 26.31], [2.19, 4.48, 26.28], [0.73, 8.74, 36.25], [3.62, 8.74, 36.34], [3.62, 8.74, 34.34], [2.17, 7.32, 34.36], [2.17, 10.15, 34.36], [0.72, 8.74, 32.31], [3.63, 8.74, 32.32], [3.62, 8.74, 30.31], [2.17, 7.32, 30.31], [2.17, 10.15, 30.32], [0.72, 8.74, 28.31], [3.62, 8.77, 28.28], [3.61, 8.74, 26.26], [2.16, 7.33, 26.35], [2.15, 10.16, 26.22], [3.63, 5.91, 36.25], [0.72, 5.9, 36.34], [0.72, 5.91, 34.34], [5.08, 4.49, 34.36], [5.08, 7.32, 34.36], [3.62, 5.91, 32.31], [0.72, 5.91, 32.32], [0.72, 5.91, 30.32], [5.08, 4.49, 30.32], [5.07, 7.33, 30.31], [3.62, 5.9, 28.3], [0.72, 5.89, 28.32], [0.72, 5.9, 26.32], [5.08, 4.47, 26.28], [5.07, 7.33, 26.33], [3.63, 0.24, 36.25], [0.72, 0.24, 36.34], [0.72, 0.24, 34.34], [5.08, 10.16, 34.36], [5.08, 1.66, 34.36], [3.62, 0.24, 32.31], [0.72, 0.25, 32.32], [0.72, 0.24, 30.31], [5.07, 10.15, 30.31], [5.07, 1.66, 30.31], [3.62, 0.23, 28.3], [0.72, 0.22, 28.31], [0.71, 0.28, 26.31], [5.07, 10.16, 26.21], [5.07, 1.65, 26.31]], "relaxed_positions_A": [[0.7, 4.36, 6.86], [3.18, 4.28, 7.17], [2.92, 1.95, 8.02], [0.33, 2.32, 8.23], [3.25, 0.02, 8.19], [4.91, 11.28, 9.32], [4.86, 4.57, 9.35], [0.7, 11.31, 10.43], [3.59, 2.31, 10.62], [0.96, 1.92, 10.83], [0.69, 4.48, 11.54], [3.44, 4.55, 12.08], [3.75, 1.12, 12.94], [0.7, 1.18, 13.45], [0.4, 3.73, 14.17], [3.6, 3.34, 14.42], [0.69, 5.64, 14.55], [2.33, 5.63, 15.64], [2.33, 1.08, 15.64], [3.97, 5.64, 16.73], [1.06, 3.34, 16.86], [4.26, 3.73, 17.11], [3.96, 1.18, 17.83], [0.92, 1.12, 18.34], [1.23, 4.55, 19.21], [4.2, 4.63, 19.62], [4.05, 2.04, 20.68], [1.22, 2.38, 20.58], [3.95, 0.08, 20.8], [5.0, 10.22, 21.99], [5.76, 4.13, 21.96], [0.67, 11.14, 22.58], [3.6, 0.14, 24.23], [0.76, 0.44, 24.29], [0.78, 3.22, 24.32], [3.64, 2.93, 24.15], [3.61, 10.02, 6.86], [0.28, 9.94, 7.17], [0.01, 7.61, 8.02], [3.23, 7.99, 8.23], [0.35, 5.69, 8.19], [2.01, 5.61, 9.32], [1.96, 10.24, 9.35], [3.6, 5.65, 10.43], [0.68, 7.97, 10.62], [3.86, 7.58, 10.83], [3.59, 10.14, 11.54], [0.54, 10.21, 12.08], [0.85, 6.78, 12.94], [3.6, 6.84, 13.45], [3.3, 9.39, 14.17], [0.7, 9.0, 14.42], [3.59, 11.31, 14.55], [5.23, 11.3, 15.64], [5.23, 6.74, 15.64], [1.07, 11.31, 16.73], [3.96, 9.0, 16.86], [1.36, 9.39, 17.11], [1.06, 6.84, 17.83], [3.82, 6.78, 18.34], [4.13, 10.21, 19.21], [0.98, 9.97, 19.65], [0.68, 7.38, 20.64], [3.99, 8.02, 21.02], [1.16, 5.54, 21.14], [2.92, 5.04, 21.86], [2.18, 11.21, 21.56], [4.0, 3.36, 22.29], [3.6, 5.83, 24.31], [0.73, 5.99, 24.4], [0.69, 8.57, 24.36], [3.57, 8.56, 24.29], [0.72, 3.05, 36.24], [3.62, 3.05, 36.33], [3.62, 3.05, 34.33], [2.17, 1.64, 34.35], [2.17, 4.47, 34.34], [0.72, 3.05, 32.29], [3.62, 3.06, 32.3], [3.63, 3.06, 30.31], [2.17, 1.64, 30.31], [2.17, 4.47, 30.31], [0.73, 3.05, 28.32], [3.63, 3.06, 28.31], [3.64, 3.01, 26.31], [2.18, 1.63, 26.33], [2.19, 4.46, 26.28], [0.72, 8.72, 36.24], [3.62, 8.71, 36.33], [3.62, 8.72, 34.33], [2.17, 7.3, 34.35], [2.17, 10.13, 34.34], [0.72, 8.72, 32.29], [3.62, 8.72, 32.3], [3.62, 8.72, 30.3], [2.17, 7.3, 30.3], [2.17, 10.13, 30.31], [0.72, 8.73, 28.31], [3.62, 8.75, 28.3], [3.61, 8.71, 26.27], [2.16, 7.3, 26.36], [2.16, 10.13, 26.24], [3.63, 5.89, 36.24], [0.72, 5.88, 36.33], [0.72, 5.88, 34.33], [5.07, 4.47, 34.35], [5.07, 7.3, 34.34], [3.62, 5.88, 32.29], [0.72, 5.89, 32.3], [0.72, 5.89, 30.32], [5.07, 4.47, 30.32], [5.07, 7.3, 30.3], [3.62, 5.88, 28.31], [0.72, 5.87, 28.33], [0.72, 5.89, 26.33], [5.08, 4.45, 26.28], [5.07, 7.31, 26.34], [3.63, 0.22, 36.24], [0.72, 0.22, 36.33], [0.72, 0.22, 34.33], [5.07, 10.13, 34.35], [5.07, 1.64, 34.34], [3.62, 0.22, 32.29], [0.72, 0.22, 32.3], [0.72, 0.22, 30.32], [5.07, 10.13, 30.32], [5.07, 1.64, 30.31], [3.62, 0.21, 28.3], [0.72, 0.2, 28.32], [0.72, 0.25, 26.32], [5.07, 10.14, 26.22], [5.08, 1.63, 26.31]], "largest_force_eV_per_A": 0.191}, "notes_on_the_results": {"warnings": ["The slab of Ba₂ZnO₃ carries a field, by which its levels are put 0.13 eV lower at the interface than in its middle. The values are less sure for that.", "The joined cell has rearranged, moving an atom of Ba in Ba₂ZnO₃ by 3.3 Å, and another search could end elsewhere.", "The crystals have begun to react or mix, and the values include that. These atoms have lost at least half of their shortest bonds to their own crystal, and are bonded to the other: 2 O of Ba₂ZnO₃ (from Zn to Mo)."]}, "run_times": ["structure search with the learned potential PET-MAD and D3 (132 atoms): 510 s on 16 vCPUs (AMD EPYC).", "r²SCAN+rVV10 potentials and edges of a bulk crystal in our DFT code (24 atoms): 14 s on 16 vCPUs (AMD EPYC).", "HSE06 band edges of a bulk crystal in our DFT code (24 atoms): 9 s on 60 vCPUs (AMD EPYC).", "r²SCAN+rVV10 relaxation of a slab in our DFT code (132 atoms): 2,993 s on 16 vCPUs (Intel Xeon).", "r²SCAN+rVV10 single point of a slab in our DFT code, 2 runs (60 to 132 atoms): 131 to 1,502 s each on 16 vCPUs (AMD EPYC).", "r²SCAN+rVV10 relaxation of a slab in our DFT code (72 atoms): 55 s on 16 vCPUs (AMD EPYC).", "r²SCAN+rVV10 single point of a slab in our DFT code (72 atoms): 124 s on 16 vCPUs (AMD EPYC).", "r²SCAN+rVV10 relaxation of a slab in our DFT code (60 atoms): 125 s on 16 vCPUs (AMD EPYC)."]}